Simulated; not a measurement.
{"material": "amorphous Si₅₉La₂₂Sr₁₉ oxide", "family": "silicate, aluminate and oxynitride glasses", "design": {"Al": 0, "Mg": 0, "Sr": 19, "La": 22, "Y": 0, "Sc": 0, "Ta": 0, "Ti": 0, "nitrogen": 0}, "nominal_atomic_percent": {"Si": 21.85, "La": 8.15, "Sr": 7.04, "O": 62.96}, "method": "One small cell of this glass, which a learned potential quenched from the melt. r²SCAN in the DFT code relaxed the atoms without spin, in a cell whose volume the potential had set, and HSE06 was run on the result. A gap lies between a cell's highest filled and lowest empty levels at Γ, so tail and defect states count. The formation energy is from the elements' crystals and O₂ and N₂ molecules, with no correction. The quench is many orders of magnitude faster than any real melt's, and the glass has no hydrogen or pores, so a deposited film may be denser or lighter. This composition may crystallise or unmix when it is really melted.", "check_against_measurements": "None of these values has been checked against measurements.", "atoms_in_the_cell": {"La": 6, "O": 51, "Si": 18, "Sr": 6}, "shows_crystalline_order": false, "formation_energy_ev_per_atom": -3.195, "r2scan_gap_ev": 4.643, "hse06_gap_ev": 5.723, "relaxation": {"converged": true, "steps": 7, "energy_change_ev": -0.136, "largest_force_left_ev_per_angstrom": 0.038}, "structure_from_the_learned_potential": {"cubic_cell_side_angstrom": 10.675, "positions_angstrom": {"La": [[7.477, 0.576, 8.212], [7.315, 5.58, 3.858], [4.007, 2.632, 3.505], [6.619, 3.578, 0.286], [1.923, 7.071, 7.365], [3.856, 1.842, 8.321]], "O": [[1.132, 9.699, 3.572], [9.705, 1.343, 7.904], [6.22, 9.076, 5.546], [8.266, 8.669, 7.182], [4.578, 3.852, 9.615], [0.32, 8.715, 7.715], [8.181, 2.914, 9.3], [9.753, 1.748, 3.297], [7.512, 5.69, 10.074], [2.423, 9.421, 1.194], [1.869, 2.292, 7.022], [1.076, 4.837, 6.312], [9.491, 1.261, 0.696], [9.931, 6.578, 6.874], [3.017, 0.55, 9.978], [9.516, 3.923, 7.257], [7.13, 0.382, 1.614], [5.032, 10.499, 7.966], [5.97, 2.345, 7.24], [9.294, 9.666, 1.916], [9.54, 5.003, 4.787], [10.027, 8.803, 5.248], [3.362, 0.253, 3.22], [10.308, 5.431, 10.553], [3.777, 8.699, 9.5], [4.939, 9.956, 0.708], [6.674, 3.821, 5.242], [3.651, 4.048, 6.154], [7.845, 7.903, 3.175], [4.988, 6.996, 2.912], [4.364, 5.929, 0.546], [3.58, 8.544, 6.815], [1.21, 1.021, 1.838], [5.028, 1.945, 1.559], [8.445, 4.886, 1.709], [5.895, 8.029, 8.033], [3.484, 5.987, 8.685], [1.726, 3.053, 4.524], [6.054, 1.327, 10.034], [2.131, 4.592, 10.558], [7.932, 1.375, 5.824], [8.889, 7.368, 0.794], [6.924, 6.547, 6.092], [1.65, 7.408, 4.876], [10.494, 7.516, 2.943], [0.235, 3.163, 9.392], [5.636, 4.51, 2.392], [5.638, 1.449, 4.637], [0.318, 3.355, 1.38], [8.046, 9.888, 10.171], [3.127, 4.946, 2.742]], "Si": [[8.786, 5.773, 0.402], [4.525, 8.994, 8.02], [10.477, 1.839, 1.893], [3.434, 9.855, 10.649], [9.793, 8.232, 6.807], [6.814, 8.049, 6.601], [9.108, 8.078, 2.231], [8.534, 10.629, 0.817], [2.142, 3.533, 6.027], [5.713, 0.724, 0.806], [2.051, 10.47, 2.437], [9.574, 2.819, 8.506], [6.562, 2.274, 5.696], [10.084, 5.051, 6.278], [0.548, 8.332, 4.194], [0.589, 4.112, 10.62], [3.588, 5.097, 10.01], [4.458, 5.657, 2.218]], "Sr": [[7.559, 10.444, 4.034], [5.63, 4.87, 7.32], [6.328, 7.846, 10.638], [10.5, 1.431, 5.585], [4.086, 8.772, 4.369], [0.808, 5.038, 3.262]]}}, "structure_relaxed_by_dft": {"cubic_cell_side_angstrom": 10.675, "positions_angstrom": {"La": [[7.474, 0.605, 8.212], [7.314, 5.577, 3.878], [4.018, 2.666, 3.533], [6.644, 3.577, 0.334], [1.893, 7.035, 7.382], [3.802, 1.866, 8.356]], "O": [[1.138, 9.673, 3.584], [9.692, 1.356, 7.876], [6.209, 9.083, 5.57], [8.272, 8.668, 7.17], [4.622, 3.877, 9.636], [0.331, 8.737, 7.659], [8.219, 2.921, 9.328], [9.754, 1.809, 3.252], [7.536, 5.702, 10.103], [2.455, 9.405, 1.23], [1.877, 2.293, 6.994], [1.078, 4.84, 6.376], [9.502, 1.228, 0.659], [9.944, 6.574, 6.899], [3.027, 0.581, 10.058], [9.476, 3.92, 7.236], [7.146, 0.397, 1.608], [4.941, 10.529, 7.929], [5.958, 2.327, 7.226], [9.295, 9.672, 1.921], [9.569, 5.022, 4.793], [9.985, 8.749, 5.218], [3.347, 0.245, 3.269], [10.324, 5.412, 10.551], [3.747, 8.726, 9.514], [4.959, 9.956, 0.723], [6.634, 3.789, 5.199], [3.656, 4.049, 6.107], [7.84, 7.886, 3.14], [4.961, 6.99, 2.954], [4.357, 5.953, 0.559], [3.586, 8.464, 6.84], [1.21, 0.99, 1.846], [5.059, 1.949, 1.585], [8.477, 4.923, 1.736], [5.91, 8.102, 8.073], [3.507, 5.987, 8.68], [1.7, 3.089, 4.521], [6.07, 1.344, 10.038], [2.153, 4.579, 10.515], [7.922, 1.354, 5.801], [8.929, 7.384, 0.771], [6.897, 6.552, 6.125], [1.637, 7.393, 4.881], [10.49, 7.51, 2.931], [0.274, 3.192, 9.313], [5.638, 4.53, 2.395], [5.613, 1.415, 4.65], [0.328, 3.317, 1.315], [8.026, 9.869, 10.17], [3.107, 4.939, 2.733]], "Si": [[8.816, 5.784, 0.416], [4.499, 9.012, 8.038], [10.483, 1.814, 1.854], [3.442, 9.872, 0.004], [9.792, 8.223, 6.795], [6.806, 8.06, 6.628], [9.113, 8.082, 2.221], [8.536, 10.609, 0.802], [2.139, 3.548, 6.02], [5.719, 0.731, 0.807], [2.06, 10.451, 2.459], [9.584, 2.827, 8.486], [6.551, 2.244, 5.684], [10.092, 5.06, 6.287], [0.532, 8.305, 4.195], [0.611, 4.096, 10.578], [3.625, 5.113, 10.011], [4.443, 5.659, 2.23]], "Sr": [[7.513, 10.43, 4.025], [5.641, 4.834, 7.31], [6.372, 7.852, 10.621], [10.49, 1.489, 5.554], [4.052, 8.739, 4.412], [0.772, 5.001, 3.22]]}}, "run_times": ["a learned potential's quench at 7 K/ps in LAMMPS, 4 melts to a run, 4 runs (397 to 402 atoms): 3,470 to 3,765 s each on 4 vCPUs (AMD EPYC).", "a learned potential's quench of 6 small cells in LAMMPS (81 atoms): 220 s on 4 vCPUs (AMD EPYC).", "r²SCAN relaxation, 6 runs (76 to 81 atoms): 27 to 76 s each on 16 vCPUs (AMD EPYC).", "r²SCAN single point, 6 runs (76 to 81 atoms): 6 to 21 s each on 16 vCPUs (AMD EPYC, Intel Xeon).", "HSE06 single point, 6 runs (76 to 81 atoms): 12 to 27 s each on 16 vCPUs (AMD EPYC, Intel Xeon)."]}